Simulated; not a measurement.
{"formula": "Y3Ir9Sn3Si2", "space_group": "P-62m", "property": "orbital make-up of the electronic states", "method": {"name": "r²SCAN, with Löwdin's projections of the states", "program": "our DFT code", "known_error": "In our tests on 61 crystals, our DFT code and VASP agreed within 0.05 eV on a centre and 1 point on a share nine times in ten, but another choice of orbitals often changes a share by 10 to 60% of itself, and typically moves a centre by 0.1 eV, or by 0.3 for an early metal's d and 0.7 for a metal's p."}, "notes": ["Our DFT code projects the states on free atoms' orbitals, made orthogonal by Löwdin's method, and our own script averages over energy, so counts and shares are approximate.", "A shell's centre is the mean energy of the middle 80% of its filled states, over all its element's atoms, and its marks are the means around their 10% and 90% points. Its count includes its share of the bonds, so a formally empty shell has one too.", "Energies are from the Fermi level, and states are counted down to −12 eV, or −17 for Y 4d, Sn 5s, Sn 5p and Si 3p. A shell may have gaps between its marks, so its centre is a mean and needn't be a level. Weight in a distant band can pull a mark far out, and the centre too.", "Densities of states are of both spins, and are converged to about 5%, except beside narrow peaks and in dips. Those at the Fermi level are averaged over about 0.1 eV, so beside a steep edge they take in its tail.", "The rest of the states lies in shells that aren't named, such as most elements' outer s, or in no orbital, as between the atoms. Most metals' empty p shells aren't projected on, so their neighbours' counts and shares take in part of that weight.", "The d shell of Y is wide enough to take in part of the neighbours' states, so its weight in the filled states and at the Fermi level can be too high.", "These states are calculated without spin–orbit coupling, which would split Ir 5d and Sn 5p."], "structure": {"cell": {"a": 9.706, "c": 3.565}, "sites": [["Y", "3f", 0.4007, 0, 0], ["Ir", "3g", 0.164, 0, 0.5], ["Ir", "6k", 0.1855, 0.7033, 0.5], ["Sn", "3f", 0.7611, 0, 0], ["Si", "2c", "1/3", "2/3", 0]], "relaxed_in": "r²SCAN", "starting_structure": "a guess, made by putting other elements into another crystal's structure, and relaxing or resizing it with learned potentials"}, "values": {"filled_shells": {"Y 4d": {"electrons_per_atom": 2.1, "centre_eV": -3.06, "lower_mark_eV": -7.1, "upper_mark_eV": -0.8}, "Ir 5d": {"electrons_per_atom": 8.1, "centre_eV": -2.88, "lower_mark_eV": -5.3, "upper_mark_eV": -1.0}, "Sn 5s": {"electrons_per_atom": 1.3, "centre_eV": -8.69, "lower_mark_eV": -10.4, "upper_mark_eV": -4.3}, "Sn 5p": {"electrons_per_atom": 2.7, "centre_eV": -4.26, "lower_mark_eV": -7.0, "upper_mark_eV": -1.3}, "Si 3p": {"electrons_per_atom": 2.7, "centre_eV": -4.98, "lower_mark_eV": -7.2, "upper_mark_eV": -1.8}}, "states_at_the_fermi_level_per_eV_per_atom": 0.29, "mean_states_per_eV_per_atom_in_ranges_from_the_fermi_level": {"−1.5 to 0 eV": 0.77, "−0.3 to 0 eV": 0.31, "0 to 0.3 eV": 0.29, "0 to 1.5 eV": 0.34}, "shares_at_the_fermi_level_percent": {"Ir 5d": 49, "Y 4d": 14, "Sn 5p": 8, "Si 3p": 4, "Sn 5s": 3, "the rest": 22}, "states_at_the_fermi_level_per_eV_per_atom_of_its_element": {"Y 4d": 0.22, "Ir 5d": 0.27, "Sn 5s": 0.042, "Sn 5p": 0.13, "Si 3p": 0.11}}, "ground_state": {"method": "r²SCAN", "program": "our DFT code", "energy_above_hull_meV_per_atom": 26, "magnetic_order": "none"}, "notes_on_the_results": {"notes": ["Within 1.5 eV of the Fermi level the density of states, per eV and atom and averaged over about 0.1 eV, is highest (1.28) at −1.30 eV. Within 1.5 eV of the Fermi level it is lowest (0.22) at +0.55 eV."]}, "run_times": {"this_property": ["Our DFT code, r²SCAN single point with density of states (17 atoms, 250 k-points, 1,152-point k-mesh for the density of states): 2.3 min on 16 vCPUs (Intel Xeon)."]}}